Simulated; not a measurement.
{"formula": "SrIn4Se7", "space_group": "Pmn2_1", "property": "Bader charges", "method": {"name": "r²SCAN+rVV10, with Bader's analysis of the density", "program": "our DFT code", "known_error": "In our tests on over 100 crystals, our DFT code's and VASP's mean charges of an element differed by 0.01 e in the median, and by about 0.3 e at most, in perchlorates, where our DFT code's match a calculation with all the electrons."}, "notes": ["A Bader charge is not an oxidation state: in a salt it's usually smaller, and in an alloy it also counts how the atoms share the space.", "Our own script averages the atoms' charges, and gives any maximum of the density on a bond between two like atoms of a non-metal or metalloid to those atoms.", "The remaining notes are on the crystal's structure and ground state.", "The gap in r²SCAN+rVV10 is typically 20 to 30% too narrow, by our tests."], "structure": {"cell": {"a": 16.389, "b": 6.832, "c": 6.509}, "sites": [["Sr", "2a", 0, 0.0889, 0], ["In", "4b", 0.1202, 0.65, 0.2747], ["In", "4b", 0.2501, 0.1706, 0.2809], ["Se", "2a", 0, 0.854, 0.4141], ["Se", "4b", 0.1072, 0.2887, 0.3776], ["Se", "4b", 0.1082, 0.7083, 0.8816], ["Se", "4b", 0.2368, 0.2042, 0.8764]], "relaxed_in": "r²SCAN+rVV10", "starting_structure": "a guess, made by putting other elements into a known structure and scaling its cell"}, "values": {"mean_charges_e": {"Sr": 1.6, "In": 1.11, "Se": -0.86}, "mean_basin_volumes_Å3": {"Sr": 24.3, "In": 20.3, "Se": 36.7}}, "ground_state": {"method": "r²SCAN+rVV10", "program": "our DFT code", "energy_above_hull_meV_per_atom": 67, "magnetic_order": "none"}, "run_times": {"this_property": ["Our DFT code, r²SCAN+rVV10 single point with Bader charges (24 atoms, 60 k-points): 34 s on 16 vCPUs (AMD EPYC)."]}}